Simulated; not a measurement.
{"material": "P4₂/mnm Bi₂MgO₆(110) on R3m BaTiO₃(11-20)", "family": "junctions of semiconductors and insulators", "design": {"substrate": "BaTiO3 R3m", "film": "Bi2MgO6", "fit": 1}, "method": "One abrupt interface between two stoichiometric slabs in vacuum, at 0 K, with the film strained to the substrate. Indices are on the axes of each space group's standard setting. Each crystal was relaxed beforehand in r²SCAN+rVV10 in VASP. The learned potential PET-MAD ranked its faces and endings, and with D3 chose the arrangement, and but for magnetic metals and some other magnets set the film's thinning and inner displacements and each slab's far face, which DFT holds as they are. r²SCAN+rVV10 in our DFT code (PAW, 480 eV, dipole correction) relaxed up to 6 Å on each side of the interface, and the same atoms of each slab alone, for up to three pairs of endings. The values are those of the pair with the highest work of separation less the cost of its two cuts, which is the potential's less what the bare slabs gain in DFT. Band edges are those of the unstrained bulk crystals in HSE06, plus any spin–orbit shift from r²SCAN in VASP, lined up by the atoms' potentials in each slab's middle, and followed to the interface along any field there.", "check_against_measurements": {"summary": "The valence offsets were compared with published measurements on 103 pairs, whatever face was measured, and the conduction offsets on 40, many of them derived from measured gaps. They were 0.91 and 0.93 eV off (root mean square). Half of the valence offsets were within 0.38 eV, but 19 missed by over 1 eV, and the worst by 3.9 eV. Sorted afterwards, those with a face that is said to be made neutral by a partly filled plane, or with a warning of a field, did no better than predicting no change, and those with a gap of over 6 eV were about 1.2 eV off. The work and the dipole are unchecked. About a fifth of the library was added after this comparison: most of its magnets, ordered alloys and semimetals, every crystal of over 24 atoms, and those with Pr, Nd or a noble gas.", "properties": {"valence offset": {"bar": "missed, with a mean error in a change of 0.92 eV, against a bar of 0.35 and 1.76 for predicting no change", "least_change_taken_as_resolved": "0.95 eV"}, "conduction offset": {"bar": "missed, with a mean error in a change of 0.70 eV, against a bar of 0.35 and 1.42 for predicting no change", "least_change_taken_as_resolved": "0.95 eV"}}}, "warnings": ["Spin–orbit coupling may close or invert Bi₂MgO₆'s gap, which these edges don't allow for, so they may be out by a few tenths of an eV.", "Nothing tests how far the two crystals would react in time, or whether this interface could be grown. Other faces, endings or oxygen contents can give very different values."], "caution": "Some of these results are doubtful; see the notes after them.", "substrate": {"formula": "BaTiO3", "space_group": "R3m", "lattice_lengths_A": [5.654, 5.654, 6.944], "face": "(11-20)", "cells_in_the_ending": 1, "outer_planes_before_relaxing": "O, BaTiO at 1.4 Å, O₂ at 2.8 Å (the cut goes through a plane of O₂, and leaves it partly filled, with O)", "on_the_relaxed_bare_face": "each element's outermost atom lies at a depth of 0.0 Å for O, 1.0 Å for Ba and 1.2 Å for Ti", "hse06_gap_eV": 3.67, "r2scan_rvv10_gap_without_spin_orbit_coupling_eV": 2.6, "spin_orbit_coupling_included": true, "bare_ionisation_energy_eV": 7.01, "bare_electron_affinity_eV": 3.35}, "film": {"formula": "Bi2MgO6", "space_group": "P4_2/mnm", "lattice_lengths_A": [4.826, 4.826, 9.764], "face": "(110)", "cells_in_the_ending": 1, "outer_planes_before_relaxing": "O₃, Bi₄Mg₂O₆ at 1.4 Å, O₃ at 2.7 Å", "on_the_relaxed_bare_face": "each element's outermost atom lies at a depth of 0.0 Å for O, 1.3 Å for Bi and 1.3 Å for Mg", "note": "The lattice lengths are the unstrained crystal's, and the bare levels the strained film's.", "hse06_gap_eV": 1.07, "r2scan_rvv10_gap_without_spin_orbit_coupling_eV": 0.1, "spin_orbit_coupling_included": true, "bare_ionisation_energy_eV": 8.81, "bare_electron_affinity_eV": 7.74}, "fit": "1 cell of Bi₂MgO₆(110) on 3 of BaTiO₃(11-20), with [1-10] along [2-201], in 68.0 Å² and 231 atoms; the film is strained by +1.5% and +0.5% in the plane and +0.0% along its normal", "values": {"valence_offset_eV": -0.28, "conduction_offset_eV": -2.88, "work_of_separation_J_per_m2": 1.48, "shortest_distance_across_A": 2.1, "interface_dipole_eV": 1.51, "alignment": "staggered (type II), with the lower conduction edge in Bi₂MgO₆ and the higher valence edge in BaTiO₃"}, "standard_errors": {}, "definitions": {"valence_offset_eV": "The film's valence edge less the substrate's.", "conduction_offset_eV": "The film's conduction edge less the substrate's.", "work_of_separation_J_per_m2": "The energy to part the interface into two relaxed slabs, with the film still strained.", "shortest_distance_across_A": "The shortest distance between an atom of the substrate and one of the film.", "interface_dipole_eV": "How far joining raises the film's levels against the substrate's, from where a common vacuum level puts them."}, "search": ["the learned potential PET-MAD, with D3's dispersion, relaxed 32 placings, and has a work of separation of 1.59 J/m² for this one", "BaTiO₃ ends, before relaxing and in one cell of its face, in O, BaTiO at 1.4 Å, O₂ at 2.8 Å (the cut goes through a plane of O₂, and leaves it partly filled, with O)", "Bi₂MgO₆ ends, before relaxing and in one cell of its face, in O₃, Bi₄Mg₂O₆ at 1.4 Å, O₃ at 2.7 Å"], "other_endings": [], "bonding": "shortest distance across 2.10 Å (Bi–O, the film's atom first); contacts within 1.17 times their covalent radii and 0.7 Å of both atoms' shortest: Bi–O 2.9 per nm² at 2.10 Å, O–Ti 1.5 per nm² at 2.11 Å, O–Ba 2.9 per nm² at 2.47–2.64 Å, Mg–Ba 1.5 per nm² at 3.42 Å", "structure": {"cell_A": [[-3.986, 5.664, 0.0], [-8.018, -5.664, 0.0], [0.0, 0.0, 57.6]], "symbols": "O Ba Ti O O O Ba Ti O O O Ba Ti O O O Ba Ti O O O Ba Ti O O O Ba Ti O O O Ba Ti O O O Ba Ti O O O Ba Ti O O O Ba Ti O O O Ba Ti O O O Ba Ti O O O Ba Ti O O O Ba Ti O O O Ba Ti O O O Ba Ti O O O Ba Ti O O O Ba Ti O O O Ba Ti O O O Ba Ti O O O Ba Ti O O O O O Bi Bi Bi Bi Mg Mg O O O O O O O O O O O O Bi Bi Bi Bi Mg Mg O O O O O O O O O O O O Bi Bi Bi Bi Mg Mg O O O O O O O O O O O O Bi Bi Bi Bi Mg Mg O O O O O O O O O O O O Bi Bi Bi Bi Mg Mg O O O O O O O O O O O O Bi Bi Bi Bi Mg Mg O O O O O O O O O O O O Bi Bi Bi Bi Mg Mg O O O O O O O O O", "substrate_atoms": 105, "positions_from_the_learned_potential_A": [[-2.04, -1.43, 7.05], [-4.01, 5.64, 8.08], [-6.0, 3.03, 8.3], [-4.04, 2.67, 8.22], [-6.03, 4.16, 9.71], [-6.05, 1.24, 9.56], [-4.0, 2.82, 11.08], [-5.95, 0.08, 11.02], [-0.08, -0.05, 11.02], [-6.04, 1.34, 12.44], [-6.03, 4.17, 12.48], [-3.99, 5.66, 13.87], [-5.96, 2.89, 13.87], [-4.06, 2.77, 13.87], [-6.03, 4.17, 15.27], [-6.04, 1.34, 15.3], [-4.0, 2.83, 16.7], [-5.96, 0.05, 16.7], [-4.05, 5.6, 16.7], [-6.04, 1.34, 18.09], [-6.03, 4.17, 18.13], [-3.99, 5.66, 19.53], [-5.96, 2.89, 19.53], [-4.06, 2.77, 19.53], [-6.03, 4.18, 20.92], [-6.02, 1.38, 20.92], [-4.07, 2.83, 22.3], [-6.17, -0.01, 22.41], [-3.96, 5.6, 22.33], [-6.1, 1.37, 23.78], [-2.01, -1.41, 23.89], [-4.02, 5.57, 25.18], [-6.21, 2.74, 25.07], [-3.89, 2.78, 24.93], [-5.73, 1.78, 26.55], [-10.04, -1.43, 7.05], [-8.02, -0.02, 8.08], [-10.02, -2.63, 8.3], [-8.06, -3.0, 8.22], [-10.05, -1.51, 9.71], [-2.04, 1.24, 9.56], [-8.01, -2.84, 11.08], [-1.94, 0.08, 11.02], [-8.08, -0.05, 11.02], [-2.04, 1.34, 12.44], [-10.05, -1.49, 12.48], [-8.01, -0.0, 13.87], [-9.97, -2.78, 13.87], [-8.08, -2.89, 13.87], [-10.05, -1.49, 15.27], [-2.04, 1.34, 15.3], [-8.01, -2.84, 16.7], [-1.96, 0.05, 16.7], [-8.07, -0.06, 16.7], [-2.04, 1.34, 18.09], [-10.05, -1.49, 18.13], [-8.01, -0.0, 19.53], [-9.97, -2.78, 19.53], [-8.08, -2.89, 19.53], [-10.04, -1.52, 20.88], [-2.01, 1.34, 20.97], [-8.03, -2.83, 22.34], [-2.1, 0.06, 22.38], [-8.0, -0.03, 22.27], [-1.93, 1.33, 23.8], [-9.94, -1.41, 23.74], [-8.34, 0.2, 25.74], [-10.08, -2.73, 24.97], [-7.99, -2.89, 25.11], [-10.13, -1.76, 26.53], [-6.04, -1.43, 7.05], [-4.02, -0.02, 8.08], [-6.01, -2.63, 8.3], [-8.04, 2.67, 8.22], [-6.05, -1.51, 9.71], [-10.05, 1.24, 9.56], [-8.0, 2.82, 11.08], [-9.95, 0.08, 11.02], [-4.08, -0.05, 11.02], [-10.04, 1.34, 12.44], [-6.05, -1.49, 12.48], [-4.0, -0.0, 13.87], [-5.97, -2.78, 13.87], [-8.06, 2.77, 13.87], [-6.05, -1.49, 15.27], [-10.04, 1.34, 15.3], [-8.0, 2.83, 16.7], [-9.97, 0.05, 16.7], [-4.07, -0.06, 16.7], [-10.04, 1.34, 18.09], [-6.05, -1.49, 18.13], [-4.0, -0.0, 19.53], [-5.97, -2.78, 19.53], [-8.06, 2.77, 19.53], [-6.03, -1.47, 20.85], [-10.03, 1.37, 20.94], [-4.07, -2.82, 22.34], [-10.09, 0.11, 22.39], [-3.96, -0.01, 22.37], [-10.02, 1.29, 23.77], [-6.01, -1.45, 23.57], [-4.06, 0.08, 25.29], [-6.2, -2.52, 25.31], [-4.05, -2.84, 25.09], [-6.23, -1.01, 26.12], [-5.79, -3.06, 50.55], [-3.13, -1.18, 50.46], [-8.45, -4.92, 50.46], [-5.13, 1.63, 49.04], [-10.42, -2.1, 49.04], [-7.13, -4.02, 49.28], [-4.44, -2.11, 49.28], [-7.78, -0.23, 49.02], [-1.78, -0.23, 49.29], [-3.01, 1.52, 49.37], [-4.53, 3.68, 49.39], [-8.36, -2.21, 49.27], [-7.19, 1.74, 49.29], [-9.83, -0.12, 49.29], [-5.72, -0.35, 49.27], [-8.45, -4.95, 47.84], [-3.12, -1.18, 47.84], [-5.78, -3.07, 47.88], [-7.78, -0.22, 47.04], [-5.09, 1.68, 47.01], [-10.49, -2.13, 47.01], [-3.11, -1.17, 45.74], [-8.46, -4.95, 45.74], [-9.12, -1.17, 45.68], [-6.45, 0.72, 45.67], [-5.79, -3.06, 45.77], [-3.77, 2.6, 45.68], [-4.98, 4.32, 45.71], [-2.57, 0.88, 45.71], [-10.32, 0.56, 45.73], [-5.24, -1.02, 45.74], [-7.89, -2.89, 45.73], [-7.67, 2.43, 45.73], [-10.46, -2.14, 44.42], [-5.11, 1.69, 44.42], [-7.78, -0.23, 44.38], [-5.79, -3.06, 43.66], [-3.12, -1.15, 43.62], [-8.46, -4.97, 43.62], [-5.11, 1.66, 42.31], [-10.45, -2.12, 42.31], [-7.13, -4.01, 42.31], [-4.45, -2.12, 42.31], [-7.78, -0.23, 42.31], [-1.78, -0.23, 42.31], [-3.0, 1.5, 42.31], [-4.55, 3.71, 42.31], [-8.35, -2.26, 42.31], [-7.22, 1.8, 42.31], [-9.88, -0.07, 42.31], [-5.68, -0.38, 42.31], [-8.47, -4.97, 41.01], [-3.12, -1.14, 41.01], [-5.79, -3.06, 40.96], [-7.78, -0.23, 40.25], [-5.11, 1.69, 40.21], [-10.46, -2.14, 40.21], [-3.12, -1.18, 38.9], [-8.46, -4.95, 38.9], [-9.12, -1.17, 38.9], [-6.44, 0.72, 38.9], [-5.79, -3.06, 38.9], [-3.77, 2.6, 38.9], [-4.99, 4.33, 38.9], [-2.55, 0.88, 38.9], [-10.34, 0.58, 38.9], [-5.23, -1.03, 38.9], [-7.89, -2.91, 38.9], [-7.68, 2.45, 38.9], [-10.46, -2.14, 37.59], [-5.11, 1.69, 37.59], [-7.78, -0.23, 37.55], [-5.79, -3.06, 36.83], [-3.12, -1.15, 36.79], [-8.46, -4.97, 36.79], [-5.11, 1.66, 35.49], [-10.45, -2.12, 35.49], [-7.13, -4.01, 35.49], [-4.45, -2.12, 35.48], [-7.78, -0.23, 35.49], [-1.78, -0.23, 35.49], [-3.0, 1.5, 35.49], [-4.55, 3.71, 35.49], [-8.35, -2.26, 35.49], [-7.22, 1.8, 35.49], [-9.88, -0.07, 35.49], [-5.68, -0.38, 35.49], [-8.47, -4.97, 34.18], [-3.12, -1.14, 34.18], [-5.79, -3.06, 34.14], [-7.78, -0.23, 33.42], [-5.11, 1.69, 33.38], [-10.46, -2.14, 33.38], [-3.11, -1.19, 32.06], [-8.47, -4.95, 32.09], [-9.13, -1.19, 32.12], [-6.43, 0.73, 32.11], [-5.79, -3.06, 32.07], [-3.77, 2.6, 32.05], [-4.98, 4.32, 32.07], [-2.57, 0.87, 32.05], [-10.33, 0.56, 32.02], [-5.22, -1.02, 32.03], [-7.88, -2.91, 32.05], [-7.68, 2.44, 32.05], [-10.43, -2.15, 30.71], [-5.13, 1.71, 30.72], [-7.77, -0.25, 30.83], [-5.81, -3.0, 29.86], [-3.08, -1.22, 29.94], [-8.51, -4.95, 30.0], [-5.19, 1.73, 28.62], [-10.4, -2.12, 28.61], [-7.17, -4.07, 28.64], [-4.4, -2.11, 28.56], [-7.69, -0.32, 28.96], [-1.8, -0.23, 28.65], [-3.07, 1.5, 28.32], [-4.5, 3.75, 28.52], [-8.27, -2.23, 28.61], [-7.32, 1.7, 28.7], [-9.79, -0.08, 28.63], [-5.64, -0.36, 28.67], [-8.54, -4.89, 27.4], [-3.02, -1.29, 27.26], [-5.78, -3.4, 27.1]], "relaxed_positions_A": [[-2.04, -1.43, 7.05], [-4.01, 5.64, 8.08], [-6.0, 3.03, 8.3], [-4.04, 2.67, 8.22], [-6.03, 4.16, 9.71], [-6.05, 1.24, 9.56], [-4.0, 2.82, 11.08], [-5.95, 0.08, 11.02], [-0.08, -0.05, 11.02], [-6.04, 1.34, 12.44], [-6.03, 4.17, 12.48], [-3.99, 5.66, 13.87], [-5.96, 2.89, 13.87], [-4.06, 2.77, 13.87], [-6.03, 4.17, 15.27], [-6.04, 1.34, 15.3], [-4.0, 2.83, 16.7], [-5.96, 0.05, 16.7], [-4.05, 5.6, 16.7], [-6.04, 1.34, 18.09], [-6.03, 4.17, 18.13], [-3.99, 5.66, 19.53], [-5.96, 2.89, 19.53], [-4.06, 2.77, 19.53], [-6.02, 4.18, 20.95], [-6.01, 1.36, 20.96], [-4.05, 2.81, 22.3], [-6.15, -0.03, 22.36], [-3.96, 5.59, 22.34], [-6.07, 1.35, 23.8], [-1.99, -1.43, 23.92], [-4.0, 5.58, 25.16], [-6.16, 2.71, 25.05], [-3.9, 2.78, 24.97], [-5.71, 1.74, 26.58], [-10.04, -1.43, 7.05], [-8.02, -0.02, 8.08], [-10.02, -2.63, 8.3], [-8.06, -3.0, 8.22], [-10.05, -1.51, 9.71], [-2.04, 1.24, 9.56], [-8.01, -2.84, 11.08], [-1.94, 0.08, 11.02], [-8.08, -0.05, 11.02], [-2.04, 1.34, 12.44], [-10.05, -1.49, 12.48], [-8.01, -0.0, 13.87], [-9.97, -2.78, 13.87], [-8.08, -2.89, 13.87], [-10.05, -1.49, 15.27], [-2.04, 1.34, 15.3], [-8.01, -2.84, 16.7], [-1.96, 0.05, 16.7], [-8.07, -0.06, 16.7], [-2.04, 1.34, 18.09], [-10.05, -1.49, 18.13], [-8.01, -0.0, 19.53], [-9.97, -2.78, 19.53], [-8.08, -2.89, 19.53], [-10.03, -1.52, 20.9], [-2.01, 1.33, 21.0], [-8.02, -2.84, 22.35], [-2.09, 0.03, 22.35], [-7.99, -0.04, 22.31], [-1.93, 1.32, 23.83], [-9.94, -1.43, 23.76], [-8.29, 0.15, 25.6], [-10.08, -2.76, 24.97], [-7.98, -2.89, 25.13], [-10.13, -1.75, 26.56], [-6.04, -1.43, 7.05], [-4.02, -0.02, 8.08], [-6.01, -2.63, 8.3], [-8.04, 2.67, 8.22], [-6.05, -1.51, 9.71], [-10.05, 1.24, 9.56], [-8.0, 2.82, 11.08], [-9.95, 0.08, 11.02], [-4.08, -0.05, 11.02], [-10.04, 1.34, 12.44], [-6.05, -1.49, 12.48], [-4.0, -0.0, 13.87], [-5.97, -2.78, 13.87], [-8.06, 2.77, 13.87], [-6.05, -1.49, 15.27], [-10.04, 1.34, 15.3], [-8.0, 2.83, 16.7], [-9.97, 0.05, 16.7], [-4.07, -0.06, 16.7], [-10.04, 1.34, 18.09], [-6.05, -1.49, 18.13], [-4.0, -0.0, 19.53], [-5.97, -2.78, 19.53], [-8.06, 2.77, 19.53], [-6.03, -1.45, 20.89], [-10.03, 1.37, 20.96], [-4.07, -2.84, 22.35], [-10.09, 0.1, 22.37], [-3.95, -0.02, 22.39], [-10.01, 1.27, 23.77], [-6.0, -1.47, 23.6], [-4.04, 0.05, 25.26], [-6.17, -2.52, 25.28], [-4.02, -2.86, 25.12], [-6.19, -1.05, 26.16], [-5.79, -3.08, 50.56], [-3.14, -1.2, 50.46], [-8.46, -4.95, 50.47], [-5.13, 1.61, 49.05], [-10.43, -2.13, 49.05], [-7.14, -4.04, 49.29], [-4.44, -2.14, 49.28], [-7.78, -0.26, 49.03], [-1.78, -0.26, 49.3], [-3.01, 1.5, 49.38], [-4.53, 3.65, 49.4], [-8.36, -2.23, 49.28], [-7.2, 1.72, 49.3], [-9.84, -0.14, 49.3], [-5.73, -0.37, 49.28], [-8.46, -4.97, 47.85], [-3.13, -1.2, 47.84], [-5.79, -3.09, 47.89], [-7.79, -0.25, 47.04], [-5.09, 1.66, 47.02], [-10.49, -2.15, 47.02], [-3.12, -1.2, 45.75], [-8.47, -4.97, 45.75], [-9.12, -1.19, 45.68], [-6.45, 0.69, 45.68], [-5.8, -3.08, 45.78], [-3.78, 2.58, 45.68], [-4.98, 4.3, 45.72], [-2.57, 0.86, 45.72], [-10.33, 0.54, 45.74], [-5.25, -1.04, 45.74], [-7.9, -2.91, 45.74], [-7.68, 2.41, 45.74], [-10.46, -2.16, 44.43], [-5.12, 1.67, 44.43], [-7.79, -0.25, 44.38], [-5.79, -3.08, 43.67], [-3.12, -1.17, 43.63], [-8.47, -4.99, 43.63], [-5.12, 1.63, 42.32], [-10.46, -2.14, 42.32], [-7.14, -4.03, 42.32], [-4.46, -2.14, 42.32], [-7.79, -0.25, 42.32], [-1.79, -0.25, 42.32], [-3.0, 1.48, 42.32], [-4.55, 3.69, 42.32], [-8.35, -2.28, 42.32], [-7.22, 1.78, 42.32], [-9.89, -0.1, 42.32], [-5.69, -0.4, 42.32], [-8.47, -4.99, 41.01], [-3.12, -1.16, 41.01], [-5.8, -3.08, 40.97], [-7.79, -0.25, 40.25], [-5.12, 1.66, 40.21], [-10.46, -2.16, 40.21], [-3.12, -1.2, 38.91], [-8.46, -4.97, 38.91], [-9.13, -1.19, 38.91], [-6.45, 0.69, 38.91], [-5.8, -3.08, 38.91], [-3.78, 2.58, 38.91], [-5.0, 4.31, 38.91], [-2.56, 0.85, 38.91], [-10.34, 0.56, 38.91], [-5.23, -1.05, 38.91], [-7.9, -2.93, 38.91], [-7.68, 2.43, 38.91], [-10.46, -2.16, 37.6], [-5.12, 1.67, 37.6], [-7.79, -0.25, 37.56], [-5.79, -3.08, 36.84], [-3.12, -1.17, 36.8], [-8.47, -4.99, 36.8], [-5.12, 1.63, 35.49], [-10.46, -2.14, 35.49], [-7.14, -4.03, 35.49], [-4.46, -2.14, 35.49], [-7.79, -0.25, 35.49], [-1.79, -0.25, 35.49], [-3.0, 1.48, 35.49], [-4.55, 3.69, 35.49], [-8.35, -2.28, 35.49], [-7.22, 1.78, 35.49], [-9.89, -0.1, 35.49], [-5.69, -0.4, 35.5], [-8.47, -4.99, 34.19], [-3.12, -1.16, 34.19], [-5.8, -3.08, 34.15], [-7.79, -0.25, 33.43], [-5.12, 1.66, 33.39], [-10.46, -2.16, 33.39], [-3.12, -1.21, 32.06], [-8.47, -4.97, 32.09], [-9.13, -1.21, 32.11], [-6.44, 0.71, 32.11], [-5.8, -3.08, 32.05], [-3.78, 2.58, 32.05], [-4.99, 4.31, 32.09], [-2.58, 0.85, 32.08], [-10.34, 0.54, 32.05], [-5.23, -1.04, 32.08], [-7.89, -2.93, 32.09], [-7.69, 2.42, 32.09], [-10.44, -2.18, 30.73], [-5.13, 1.68, 30.74], [-7.78, -0.27, 30.83], [-5.82, -3.02, 29.89], [-3.11, -1.24, 29.97], [-8.5, -4.96, 30.02], [-5.21, 1.72, 28.62], [-10.41, -2.13, 28.61], [-7.17, -4.08, 28.64], [-4.43, -2.13, 28.55], [-7.72, -0.32, 28.94], [-1.82, -0.24, 28.69], [-3.08, 1.49, 28.38], [-4.52, 3.73, 28.58], [-8.28, -2.25, 28.65], [-7.33, 1.7, 28.75], [-9.81, -0.1, 28.7], [-5.66, -0.38, 28.73], [-8.55, -4.92, 27.43], [-3.05, -1.27, 27.32], [-5.75, -3.44, 27.13]], "largest_force_eV_per_A": 0.039}, "notes_on_the_results": {"warnings": ["BaTiO₃'s bare levels, and so the dipole, are those of its partly filled plane, and may be far from a real surface's. So may the line-up, where the crystals hardly bond.", "The joined cell has rearranged, moving an atom of O in BaTiO₃ by 2.4 Å, and another search could end elsewhere."]}, "run_times": ["structure search with the learned potential PET-MAD and D3 (231 atoms): 779 s on 16 vCPUs (AMD EPYC).", "r²SCAN+rVV10 potentials and edges of a bulk crystal in our DFT code, 2 runs (5 to 18 atoms): 6 to 8 s each on 16 vCPUs (AMD EPYC, Intel Xeon).", "HSE06 band edges of a bulk crystal in our DFT code, 2 runs (5 to 18 atoms): 6 to 12 s each on 16 vCPUs (AMD EPYC).", "r²SCAN+rVV10 relaxation of a slab in our DFT code, 3 runs (105 to 231 atoms): 93 to 1,219 s each on 16 vCPUs (Intel Xeon).", "r²SCAN+rVV10 single point of a slab in our DFT code, 3 runs (105 to 231 atoms): 70 to 339 s each on 16 vCPUs (Intel Xeon)."]}